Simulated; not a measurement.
{"formula": "Y2CoIr3", "space_group": "R-3m", "property": "orbital make-up of the electronic states", "method": {"name": "r²SCAN, with Löwdin's projections of the states", "program": "our DFT code", "known_error": "In our tests on 61 crystals, our DFT code and VASP agreed within 0.05 eV on a centre and 1 point on a share nine times in ten, but another choice of orbitals often changes a share by 10 to 60% of itself, and typically moves a centre by 0.1 eV, or by 0.3 for an early metal's d and 0.7 for a metal's p."}, "notes": ["Our DFT code projects the states on free atoms' orbitals, made orthogonal by Löwdin's method, and our own script averages over energy, so counts and shares are approximate.", "A shell's centre is the mean energy of the middle 80% of its filled states, over all its element's atoms, and its marks are the means around their 10% and 90% points. Its count includes its share of the bonds, so a formally empty shell has one too.", "Energies are from the Fermi level, and states are counted down to −12 eV, or −17 for Y 4d. A shell may have gaps between its marks, so its centre is a mean and needn't be a level. Weight in a distant band can pull a mark far out, and the centre too.", "Densities of states are of both spins, and are converged to about 5%, except beside narrow peaks and in dips. Those at the Fermi level are averaged over about 0.1 eV, so beside a steep edge they take in its tail.", "The rest of the states lies in shells that aren't named, such as most elements' outer s, or in no orbital, as between the atoms. Most metals' empty p shells aren't projected on, so their neighbours' counts and shares take in part of that weight.", "The d shell of Y is wide enough to take in part of the neighbours' states, so its weight in the filled states and at the Fermi level can be too high.", "These states are calculated without spin–orbit coupling, which would split Ir 5d.", "The remaining notes are on the crystal's structure and ground state.", "r²SCAN can give a metal moments that are too large, or that the real one lacks, and can choose the wrong order."], "caution": "The crystal's structure or ground state is in some doubt; see the notes after the results.", "structure": {"cell": {"a": 5.405, "c": 12.28}, "sites": [["Y", "6c", 0, 0, 0.3733], ["Co", "3a", 0, 0, 0], ["Ir", "9d", 0.5, 0, 0.5]], "relaxed_in": "r²SCAN", "starting_structure": "a guess, made by putting other elements into another crystal's structure, and relaxing or resizing it with learned potentials"}, "values": {"filled_shells": {"Y 4d": {"electrons_per_atom": 2.2, "centre_eV": -2.9, "lower_mark_eV": -5.4, "upper_mark_eV": -0.7}, "Co 3d": {"electrons_per_atom": 7.6, "centre_eV": -2.63, "lower_mark_eV": -4.5, "upper_mark_eV": -0.7}, "Ir 5d": {"electrons_per_atom": 8.0, "centre_eV": -3.01, "lower_mark_eV": -5.0, "upper_mark_eV": -0.8}}, "states_at_the_fermi_level_per_eV_per_atom": 0.53, "mean_states_per_eV_per_atom_in_ranges_from_the_fermi_level": {"−1.5 to 0 eV": 0.93, "−0.3 to 0 eV": 0.6, "0 to 0.3 eV": 0.59, "0 to 1.5 eV": 0.69}, "shares_at_the_fermi_level_percent": {"Ir 5d": 43, "Co 3d": 26, "Y 4d": 17, "the rest": 14}, "states_at_the_fermi_level_per_eV_per_atom_of_its_element": {"Y 4d": 0.28, "Co 3d": 0.84, "Ir 5d": 0.46}}, "ground_state": {"method": "r²SCAN", "program": "our DFT code", "energy_above_hull_meV_per_atom": 0, "magnetic_order": "antiferromagnetic"}, "notes_on_the_results": {"notes": ["Within 1.5 eV of the Fermi level the density of states, per eV and atom and averaged over about 0.1 eV, is highest (1.28) at the lower end of that range. Within 1.5 eV of the Fermi level it is lowest (0.37) at the upper end of that range.", "The remaining notes are on the crystal's structure and ground state.", "In its magnetic order, a distortion strains the crystal by up to 0.3%, which is averaged out in the structure that is given."]}, "run_times": {"this_property": ["Our DFT code, r²SCAN single point with density of states (12 atoms, 8×8×8 k-mesh, 15×15×15 k-mesh for the density of states, spin-polarised): 2.0 min on 16 vCPUs (AMD EPYC)."]}}